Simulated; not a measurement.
{"formula": "Sr6N3Br2Cl", "space_group": "P-3m1", "property": "effective masses", "method": {"name": "r²SCAN without spin–orbit coupling or phonons, as the bare bands' conductivity masses, averaged over each edge's carriers at 300 K", "program": "The DFT code and BoltzTraP2 26.3.1", "known_error": "We have no test on bands as narrow as its holes', whose masses depend strongly on the functional, and whose real carriers often hop as small polarons, while in our tests the electrons' masses of 12 semiconductors were 8% off HSE06's."}, "notes": ["A carrier's mass is the harmonic mean over directions.", "The distance to the next band is the least at one k-point, among the states within 0.1 eV of the edge.", "Values are capped at 50 mₑ. A heavier mass is only rough, and the interpolation's noise can make it far too light.", "The remaining notes are on the crystal's structure and ground state.", "The gap in r²SCAN is typically 20 to 30% too narrow, by our tests."], "structure": {"cell": {"a": 3.918, "c": 21.691}, "sites": [["Sr", "2c", 0, 0, 0.2771], ["Sr", "2d", "1/3", "2/3", 0.0615], ["Sr", "2d", "1/3", "2/3", 0.5999], ["N", "1a", 0, 0, 0], ["N", "2d", "1/3", "2/3", 0.3386], ["Br", "2d", "1/3", "2/3", 0.8307], ["Cl", "1b", 0, 0, 0.5]], "relaxed_in": "r²SCAN", "starting_structure": "a guess, made by putting other elements into another crystal's structure, and relaxing or resizing it with learned potentials"}, "values": {"electron_mass_mₑ": 0.57, "electron_masses_by_direction_mₑ": {"in the ab plane": 0.55, "along c": 0.61}, "electron_density_of_states_mass_mₑ": 1.3, "effective_density_of_conduction_states_at_300_K_per_cm3": 3.8e+19, "conduction_bottom_at": "M", "distance_to_the_next_conduction_band_eV": 0.1, "hole_mass_mₑ": 15, "hole_masses_by_direction_mₑ": {"in the ab plane": 11, "along c": "over 50"}, "hole_density_of_states_mass_mₑ": 29, "effective_density_of_valence_states_at_300_K_per_cm3": 3.9e+21, "valence_top_at": "M", "distance_to_the_next_valence_band_eV": 0.0}, "ground_state": {"method": "r²SCAN", "program": "dft", "energy_above_hull_meV_per_atom": 0, "magnetic_order": "none"}, "notes_on_the_results": {"notes": ["Holes, whose edge lies at M: 10.6 mₑ in the ab plane and 57 along c, with a harmonic mean of 14.5. Their density-of-states mass, with all bands and valleys, is 29.0 mₑ. Two bands meet at the edge, to within 5 meV."]}, "run_times": {"this_property": ["r²SCAN single point with band energies (12 atoms, 36 k-points, bands at 27 k-points): 13 s on 4 vCPUs (Intel Xeon).", "r²SCAN single point with band energies, 5 runs (12 atoms, 36 k-points): from 6 s (bands at 125 k-points) to 21 s (bands at 320 k-points) on 16 vCPUs, summing to 67 s.", "BoltzTraP2, band interpolation and Boltzmann transport (12 atoms, 11 bands, 436 irreducible k-points): 23 s on 4 vCPUs (AMD EPYC).", "Together these used 20 vCPU-minutes."]}}